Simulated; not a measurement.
{"material": "P6₃/mmc Cd(0001) on P-1 In₄Sn₃O₁₂(001)", "family": "metals on semiconductors and insulators", "design": {"substrate": "In4Sn3O12", "film": "Cd", "fit": 1}, "method": "One abrupt interface between two stoichiometric slabs in vacuum, at 0 K, with the film strained to the substrate. Indices are on the axes of each space group's standard setting. Each crystal was relaxed beforehand in r²SCAN+rVV10 in VASP. The learned potential PET-MAD ranked its faces and endings, and with D3 chose the arrangement, and but for magnetic metals and some other magnets set the film's thinning and inner displacements and each slab's far face, which DFT holds as they are. r²SCAN+rVV10 in our DFT code (PAW, 480 eV, dipole correction) relaxed up to 6 Å on each side of the interface, and the same atoms of each slab alone, for up to three pairs of endings. The values are those of the pair with the highest work of separation less the cost of its two cuts, which is the potential's less what the bare slabs gain in DFT. Band edges are those of the unstrained bulk crystals in HSE06, plus any spin–orbit shift from r²SCAN in VASP, lined up by the atoms' potentials in each slab's middle, and followed to the interface along any field there.", "check_against_measurements": {"summary": "The barriers were compared with published measurements on 249 pairs, whatever face was measured and with a pair's two barriers related by its measured gap, and were 0.45 eV off for electrons and 0.53 for holes (root mean square), with the largest misses on wide gaps. Their differences between two substrates under one metal beat predicting none, though for electrons only narrowly without the gaps of over 5 eV, but those between two metals on one substrate didn't: they were 0.44 eV off against 0.38, though 70% of those measured at 0.2 eV or more had the right sign. The works were compared with those of 62 pairs, mostly from liquid drops on ceramics or glass and then raised by 28% (the median by which the solid metals' calculated surface energies exceed their liquids' measured surface tensions), and were 0.76 J/m² too high on average, most of all on nitrides, SiC and diamond, and their differences were worse than predicting none (1.04 against 0.54 J/m²). The dipole is unchecked. Where two metals' barriers were calculated to differ by 0.65 eV or more, the measured difference was typically a third of that, so a ranking of metals is the calculation's, and may not hold in real contacts. The 25 electron barriers that were calculated at 0.6 eV or less, with 1.5 eV or more for holes, were 0.5 eV too low on average. About a fifth of the library was added after this comparison: most of its magnets, ordered alloys and semimetals, every crystal of over 24 atoms, and those with Pr, Nd or a noble gas. Eleven electron barriers with those metals, seven of them Cr's, were then 0.77 eV off, or 0.43 without Cr on BN, which was 2.2 eV too low. Three more were stopped unfinished.", "properties": {"electron barrier": {"bar": "missed, with an error in a change of substrate of 0.63 eV, against a bar of 0.40 and 1.31 for predicting no change", "least_change_taken_as_resolved": "0.65 eV"}, "hole barrier": {"bar": "missed, with an error in a change of substrate of 0.80 eV, against a bar of 0.40 and 1.71 for predicting no change", "least_change_taken_as_resolved": "0.8 eV"}}, "failed": {"a barrier's change between two metals on one substrate": "an error of 0.44 eV, against a bar of 0.40 and 0.38 for predicting no change", "work of separation": "an error in a change of 1.04 J/m², against a bar of 0.45 and 0.54 for predicting no change"}}, "known_limit": "Against measurements of liquid metals on crystals with a gap, this method's works of separation did worse than predicting no change. They are those of ideal, clean faces, and can be many times the measured ones, above all on diamond, SiC and nitrides.", "warnings": ["Only those faces of In₄Sn₃O₁₂ that have small cells were tried, so it may have one of lower energy.", "In₄Sn₃O₁₂ is an ordered cell, which stands for a crystal whose mixed atoms are usually disordered.", "Nothing tests how far the two crystals would react in time, or whether this interface could be grown. Other faces, endings or oxygen contents can give very different values."], "caution": "Some of these results are doubtful; see the notes after them.", "substrate": {"formula": "In4Sn3O12", "space_group": "P-1", "lattice_lengths_A": [6.178, 6.266, 12.492], "face": "(001)", "cells_in_the_ending": 1, "outer_planes_before_relaxing": "InO₂, SnO at 0.7 Å, O at 1.5 Å, InO at 1.9 Å", "on_the_relaxed_bare_face": "each element's outermost atom lies at a depth of 0.0 Å for O, 0.4 Å for In and 1.2 Å for Sn", "hse06_gap_eV": 2.78, "r2scan_rvv10_gap_without_spin_orbit_coupling_eV": 1.78, "spin_orbit_coupling_included": true, "bare_ionisation_energy_eV": 8.27, "bare_electron_affinity_eV": 5.49}, "film": {"formula": "Cd", "space_group": "P6_3/mmc", "lattice_lengths_A": [2.981, 2.981, 5.549], "face": "(0001)", "cells_in_the_ending": 1, "outer_planes_before_relaxing": "Cd, Cd at 2.8 Å", "note": "The lattice lengths are the unstrained crystal's, and the bare levels the strained film's.", "bare_work_function_eV": 3.83}, "fit": "10 cells of Cd(0001) on 2 of In₄Sn₃O₁₂(001), with [11-20] along [100], in 76.4 Å² and 202 atoms; the film is strained by +4.0% and −4.6% in the plane and +1.0% along its normal", "values": {"electron_barrier_eV": -0.49, "hole_barrier_eV": 3.27, "work_of_separation_J_per_m2": 1.14, "shortest_distance_across_A": 2.16, "interface_dipole_eV": -1.17}, "standard_errors": {"electron_barrier_eV": 0.49, "hole_barrier_eV": 0.49, "interface_dipole_eV": 0.49}, "definitions": {"electron_barrier_eV": "The substrate's conduction edge less the Fermi level.", "hole_barrier_eV": "The Fermi level less the substrate's valence edge.", "work_of_separation_J_per_m2": "The energy to part the interface into two relaxed slabs, with the film still strained.", "shortest_distance_across_A": "The shortest distance between an atom of the substrate and one of the film.", "interface_dipole_eV": "How far joining raises the film's levels against the substrate's, from where a common vacuum level puts them.", "standard_errors": "Rough allowances for tied endings, a field in a slab, charge in r²SCAN's bands or a semimetal's gap on the k-mesh. They aren't statistical, and leave out the method's own error."}, "search": ["the learned potential PET-MAD, with D3's dispersion, relaxed 48 placings of 3 pairs of endings, and has a work of separation of 1.28 J/m² for this one", "In₄Sn₃O₁₂ ends, before relaxing and in one cell of its face, in InO₂, SnO at 0.7 Å, O at 1.5 Å, InO at 1.9 Å", "Cd ends, before relaxing and in one cell of its face, in Cd, Cd at 2.8 Å"], "other_endings": ["in the same DFT with In₄Sn₃O₁₂ ending in SnO₂, InO at 0.6 Å, O at 1.4 Å, InO at 1.9 Å, which ranks 0.04 J/m² behind: electron barrier −0.33 eV, hole barrier 3.11 eV, dipole −1.23 eV and work of separation 0.97 J/m², with a bare ionisation energy of 8.17 eV for In₄Sn₃O₁₂ and Cd–O nearest across (its joined cell's furthest atom, of Cd, moved 1.67 Å; less sure, for charge in r²SCAN's own bands, a negative barrier and a rearranged joined cell)", "in the same DFT with In₄Sn₃O₁₂ ending in InO, O at 0.5 Å, SnO at 1.3 Å, InO₂ at 1.9 Å (the cut goes through a plane of InO₂, and leaves it partly filled, with InO), which ranks 0.08 J/m² behind: electron barrier −0.51 eV, hole barrier 3.29 eV, dipole −1.38 eV and work of separation 1.05 J/m², with a bare ionisation energy of 8.51 eV for In₄Sn₃O₁₂ and Cd–O nearest across (its joined cell's furthest atom, of Cd, moved 1.31 Å; less sure, for charge in r²SCAN's own bands, a negative barrier and a rearranged joined cell)"], "bonding": "shortest distance across 2.16 Å (Cd–O, the film's atom first); contacts within 1.17 times their covalent radii and 0.7 Å of both atoms' shortest: Cd–O 10.5 per nm² at 2.16–2.35 Å, Cd–Sn 1.3 per nm² at 2.91 Å, Cd–In 3.9 per nm² at 3.03–3.21 Å", "structure": {"cell_A": [[6.178, 0.0, 0.0], [-2.022, 12.367, 0.0], [0.0, 0.0, 50.4]], "symbols": "O O In Sn O O In O O Sn O O In O In O Sn O O O O Sn O In O In O O Sn O O In O O Sn In O O O O In Sn O O In O O Sn O O In O In O Sn O O O O Sn O In O In O O Sn O O In O O Sn In O O O O In Sn O O In O O Sn O O In O In O Sn O O O O Sn O In O In O O Sn O O In O O Sn In O O O O In Sn O O In O O Sn O O In O In O Sn O O O O Sn O In O In O O Sn O O In O O Sn In O O Cd Cd Cd Cd Cd Cd Cd Cd Cd Cd Cd Cd Cd Cd Cd Cd Cd Cd Cd Cd Cd Cd Cd Cd Cd Cd Cd Cd Cd Cd Cd Cd Cd Cd Cd Cd Cd Cd Cd Cd Cd Cd Cd Cd Cd Cd Cd Cd Cd Cd", "substrate_atoms": 152, "positions_from_the_learned_potential_A": [[4.45, 5.15, 6.79], [1.81, 0.51, 7.04], [2.72, 6.0, 7.18], [1.92, 2.3, 7.96], [3.91, 2.1, 7.59], [1.47, 4.24, 8.12], [-0.52, 5.46, 8.41], [0.37, 1.51, 8.99], [3.3, 6.16, 9.26], [4.65, 1.96, 9.5], [4.99, 3.92, 9.86], [2.67, 2.46, 9.96], [2.34, 4.61, 10.26], [0.51, 5.73, 10.47], [1.31, 1.47, 11.33], [5.34, 1.75, 11.44], [-0.62, 4.43, 11.8], [3.56, 5.1, 11.92], [1.22, 3.58, 11.96], [2.86, 1.54, 12.92], [0.52, 0.03, 12.96], [4.69, 0.69, 13.06], [4.93, 3.45, 13.51], [2.75, 3.62, 13.57], [2.53, 5.56, 14.34], [1.68, 0.57, 14.66], [1.41, 2.71, 14.92], [5.31, 1.21, 14.99], [-0.5, 3.19, 15.43], [-0.28, 5.2, 15.81], [3.74, 3.56, 16.05], [3.54, 5.77, 16.24], [2.71, 0.82, 16.56], [0.32, 2.93, 17.32], [2.4, 2.67, 17.37], [0.42, 5.59, 17.85], [2.31, 4.69, 18.03], [5.53, 0.03, 18.03], [1.65, 1.33, 18.93], [3.86, 2.85, 18.93], [5.75, 1.95, 19.11], [3.76, 4.86, 19.59], [-0.33, 4.61, 19.64], [4.47, 0.53, 20.4], [2.62, 1.77, 20.71], [2.43, 3.97, 20.9], [0.27, 2.34, 21.15], [0.49, 4.35, 21.53], [1.87, 0.14, 21.97], [4.76, 4.83, 22.04], [5.5, 0.78, 22.3], [3.64, 1.98, 22.61], [3.42, 3.92, 23.38], [1.24, 4.09, 23.45], [2.48, 0.66, 23.89], [0.48, 1.33, 24.0], [3.3, 6.0, 24.04], [4.92, 3.96, 25.06], [2.6, 2.43, 25.05], [0.6, 3.12, 25.12], [0.85, 5.84, 25.57], [4.85, 6.05, 25.62], [5.62, 1.81, 26.45], [3.75, 2.94, 26.73], [3.57, 5.14, 27.15], [1.27, 3.61, 27.06], [1.6, 5.59, 27.46], [2.78, 1.41, 27.9], [-0.27, 5.93, 28.08], [0.46, 2.06, 28.36], [4.67, 3.17, 28.73], [2.33, 5.52, 29.44], [4.42, 5.15, 29.24], [3.43, 1.77, 29.94], [5.37, 0.83, 29.98], [1.44, 2.62, 30.14], [3.44, 11.33, 6.79], [0.8, 6.7, 7.04], [1.71, 12.18, 7.18], [0.91, 8.49, 7.96], [2.9, 8.29, 7.59], [0.46, 10.42, 8.12], [-1.53, 11.65, 8.41], [-0.64, 7.69, 8.99], [2.29, 12.34, 9.26], [3.64, 8.14, 9.5], [3.98, 10.11, 9.86], [1.66, 8.65, 9.96], [1.33, 10.8, 10.26], [-0.5, 11.91, 10.47], [0.3, 7.65, 11.33], [4.33, 7.93, 11.44], [-1.63, 10.61, 11.8], [2.55, 11.28, 11.92], [0.21, 9.77, 11.96], [1.85, 7.72, 12.92], [-0.49, 6.21, 12.96], [3.68, 6.87, 13.06], [3.91, 9.63, 13.51], [1.74, 9.8, 13.57], [1.52, 11.74, 14.34], [0.67, 6.76, 14.66], [0.4, 8.9, 14.92], [4.29, 7.4, 14.99], [-1.51, 9.38, 15.43], [-1.29, 11.39, 15.81], [2.73, 9.75, 16.05], [2.53, 11.95, 16.24], [1.7, 7.01, 16.56], [-0.7, 9.11, 17.32], [1.39, 8.86, 17.37], [-0.59, 11.77, 17.85], [1.3, 10.87, 18.03], [4.52, 6.21, 18.03], [0.64, 7.51, 18.93], [2.85, 9.03, 18.93], [4.74, 8.13, 19.11], [2.75, 11.05, 19.59], [-1.34, 10.79, 19.64], [3.46, 6.71, 20.4], [1.61, 7.95, 20.71], [1.42, 10.16, 20.9], [-0.74, 8.52, 21.15], [-0.52, 10.53, 21.53], [0.86, 6.32, 21.97], [3.75, 11.01, 22.04], [4.49, 6.97, 22.3], [2.63, 8.16, 22.61], [2.41, 10.1, 23.38], [0.23, 10.27, 23.45], [1.47, 6.85, 23.89], [-0.53, 7.51, 24.0], [2.29, 12.18, 24.04], [3.92, 10.15, 25.07], [1.59, 8.64, 25.05], [-0.41, 9.29, 25.12], [-0.19, 12.02, 25.56], [3.82, 12.27, 25.58], [4.63, 7.97, 26.48], [2.79, 9.14, 26.7], [2.46, 11.35, 27.04], [0.17, 9.82, 27.09], [0.48, 11.79, 27.47], [1.8, 7.62, 27.79], [-1.4, 12.22, 28.03], [-0.42, 8.16, 28.34], [3.62, 9.51, 28.8], [1.21, 11.55, 29.42], [3.22, 11.44, 29.01], [2.55, 7.82, 29.83], [4.5, 7.17, 29.81], [0.63, 8.53, 30.17], [4.35, 4.34, 43.61], [2.91, 3.45, 40.78], [4.36, 4.32, 38.03], [2.96, 3.61, 35.35], [4.53, 4.45, 32.13], [2.9, 1.86, 43.61], [1.46, 0.98, 40.78], [2.91, 1.85, 38.03], [1.4, 1.15, 35.46], [3.1, 2.02, 32.89], [1.26, 4.34, 43.61], [-0.18, 3.45, 40.78], [1.27, 4.32, 38.03], [0.08, 3.49, 34.25], [1.28, 4.6, 31.21], [-0.19, 1.86, 43.61], [4.55, 0.98, 40.78], [-0.18, 1.85, 38.03], [4.61, 1.17, 35.43], [0.22, 1.68, 31.82], [2.52, 11.76, 43.61], [1.08, 10.87, 40.78], [2.53, 11.74, 38.03], [1.08, 10.84, 35.45], [2.54, 11.88, 32.93], [1.07, 9.28, 43.61], [-0.37, 8.4, 40.78], [1.08, 9.27, 38.03], [-0.19, 8.44, 34.39], [0.74, 10.38, 31.27], [-0.57, 11.76, 43.61], [4.16, 10.87, 40.78], [-0.56, 11.74, 38.03], [4.16, 10.83, 35.48], [-0.64, 11.75, 33.12], [4.16, 9.28, 43.61], [2.72, 8.4, 40.78], [4.17, 9.27, 38.03], [2.76, 8.36, 35.34], [3.73, 9.33, 32.46], [2.71, 6.81, 43.61], [1.27, 5.93, 40.78], [2.72, 6.8, 38.03], [1.19, 5.92, 35.48], [2.44, 6.68, 32.85], [-0.38, 6.81, 43.61], [4.36, 5.93, 40.78], [-0.37, 6.8, 38.03], [4.53, 5.95, 34.98], [-0.41, 7.2, 31.74]], "relaxed_positions_A": [[4.45, 5.15, 6.79], [1.81, 0.51, 7.04], [2.72, 6.0, 7.18], [1.92, 2.3, 7.96], [3.91, 2.1, 7.59], [1.47, 4.24, 8.12], [-0.52, 5.46, 8.41], [0.37, 1.51, 8.99], [3.3, 6.16, 9.26], [4.65, 1.96, 9.5], [4.99, 3.92, 9.86], [2.67, 2.46, 9.96], [2.34, 4.61, 10.26], [0.51, 5.73, 10.47], [1.31, 1.47, 11.33], [5.34, 1.75, 11.44], [-0.62, 4.43, 11.8], [3.56, 5.1, 11.92], [1.22, 3.58, 11.96], [2.86, 1.54, 12.92], [0.52, 0.03, 12.96], [4.69, 0.69, 13.06], [4.93, 3.45, 13.51], [2.75, 3.62, 13.57], [2.53, 5.56, 14.34], [1.68, 0.57, 14.66], [1.41, 2.71, 14.92], [5.31, 1.21, 14.99], [-0.5, 3.19, 15.43], [-0.28, 5.2, 15.81], [3.74, 3.56, 16.05], [3.54, 5.77, 16.24], [2.71, 0.82, 16.56], [0.32, 2.93, 17.32], [2.4, 2.67, 17.37], [0.42, 5.59, 17.85], [2.31, 4.69, 18.03], [5.53, 0.03, 18.03], [1.65, 1.33, 18.93], [3.86, 2.85, 18.93], [5.75, 1.95, 19.11], [3.76, 4.86, 19.59], [-0.33, 4.61, 19.64], [4.47, 0.53, 20.4], [2.62, 1.77, 20.71], [2.43, 3.97, 20.9], [0.27, 2.34, 21.15], [0.49, 4.35, 21.53], [1.87, 0.14, 21.97], [4.76, 4.83, 22.04], [5.5, 0.78, 22.3], [3.64, 1.98, 22.61], [3.42, 3.92, 23.38], [1.24, 4.09, 23.45], [2.48, 0.66, 23.89], [0.48, 1.33, 24.0], [3.3, 6.0, 24.04], [4.93, 3.96, 25.02], [2.6, 2.43, 25.03], [0.59, 3.11, 25.13], [0.86, 5.83, 25.55], [4.85, 6.03, 25.67], [5.62, 1.8, 26.43], [3.75, 2.94, 26.72], [3.54, 5.11, 27.11], [1.24, 3.61, 27.06], [1.59, 5.59, 27.47], [2.76, 1.4, 27.85], [-0.32, 5.92, 28.01], [0.45, 2.05, 28.37], [4.67, 3.15, 28.69], [2.32, 5.5, 29.43], [4.43, 5.13, 29.27], [3.42, 1.75, 29.9], [5.37, 0.86, 29.96], [1.48, 2.59, 30.12], [3.44, 11.33, 6.79], [0.8, 6.7, 7.04], [1.71, 12.18, 7.18], [0.91, 8.49, 7.96], [2.9, 8.29, 7.59], [0.46, 10.42, 8.12], [-1.53, 11.65, 8.41], [-0.64, 7.69, 8.99], [2.29, 12.34, 9.26], [3.64, 8.14, 9.5], [3.98, 10.11, 9.86], [1.66, 8.65, 9.96], [1.33, 10.8, 10.26], [-0.5, 11.91, 10.47], [0.3, 7.65, 11.33], [4.33, 7.93, 11.44], [-1.63, 10.61, 11.8], [2.55, 11.28, 11.92], [0.21, 9.77, 11.96], [1.85, 7.72, 12.92], [-0.49, 6.21, 12.96], [3.68, 6.87, 13.06], [3.91, 9.63, 13.51], [1.74, 9.8, 13.57], [1.52, 11.74, 14.34], [0.67, 6.76, 14.66], [0.4, 8.9, 14.92], [4.29, 7.4, 14.99], [-1.51, 9.38, 15.43], [-1.29, 11.39, 15.81], [2.73, 9.75, 16.05], [2.53, 11.95, 16.24], [1.7, 7.01, 16.56], [-0.7, 9.11, 17.32], [1.39, 8.86, 17.37], [-0.59, 11.77, 17.85], [1.3, 10.87, 18.03], [4.52, 6.21, 18.03], [0.64, 7.51, 18.93], [2.85, 9.03, 18.93], [4.74, 8.13, 19.11], [2.75, 11.05, 19.59], [-1.34, 10.79, 19.64], [3.46, 6.71, 20.4], [1.61, 7.95, 20.71], [1.42, 10.16, 20.9], [-0.74, 8.52, 21.15], [-0.52, 10.53, 21.53], [0.86, 6.32, 21.97], [3.75, 11.01, 22.04], [4.49, 6.97, 22.3], [2.63, 8.16, 22.61], [2.41, 10.1, 23.38], [0.23, 10.27, 23.45], [1.47, 6.85, 23.89], [-0.53, 7.51, 24.0], [2.29, 12.18, 24.04], [3.92, 10.15, 25.04], [1.59, 8.64, 25.04], [-0.41, 9.29, 25.13], [-0.18, 12.01, 25.55], [3.83, 12.25, 25.62], [4.63, 7.98, 26.46], [2.78, 9.13, 26.71], [2.47, 11.34, 27.07], [0.17, 9.82, 27.08], [0.49, 11.78, 27.48], [1.79, 7.61, 27.79], [-1.4, 12.2, 28.02], [-0.45, 8.17, 28.35], [3.65, 9.47, 28.76], [1.22, 11.57, 29.43], [3.25, 11.4, 29.08], [2.55, 7.81, 29.84], [4.5, 7.15, 29.81], [0.63, 8.53, 30.15], [4.3, 4.38, 43.7], [2.85, 3.5, 40.87], [4.3, 4.37, 38.11], [2.89, 3.64, 35.42], [4.54, 4.36, 32.07], [2.85, 1.91, 43.7], [1.4, 1.02, 40.87], [2.86, 1.89, 38.11], [1.37, 1.15, 35.49], [3.05, 2.0, 32.9], [1.21, 4.38, 43.7], [-0.24, 3.5, 40.87], [1.22, 4.37, 38.11], [0.04, 3.5, 34.31], [1.38, 4.57, 31.3], [-0.24, 1.91, 43.7], [4.49, 1.02, 40.87], [-0.23, 1.89, 38.11], [4.57, 1.19, 35.47], [0.16, 1.76, 31.86], [2.46, 11.8, 43.7], [1.02, 10.92, 40.87], [2.47, 11.79, 38.11], [1.06, 10.89, 35.49], [2.51, 11.85, 32.97], [1.02, 9.33, 43.7], [-0.43, 8.44, 40.87], [1.02, 9.31, 38.11], [-0.23, 8.46, 34.42], [0.74, 10.35, 31.3], [-0.62, 11.8, 43.7], [4.11, 10.92, 40.87], [-0.62, 11.79, 38.11], [4.16, 10.83, 35.48], [-0.68, 11.83, 33.07], [4.1, 9.33, 43.7], [2.66, 8.44, 40.87], [4.11, 9.31, 38.11], [2.75, 8.39, 35.34], [3.78, 9.37, 32.36], [2.66, 6.85, 43.7], [1.21, 5.97, 40.87], [2.66, 6.84, 38.11], [1.15, 5.96, 35.53], [2.47, 6.75, 32.82], [-0.43, 6.85, 43.7], [4.3, 5.97, 40.87], [-0.42, 6.84, 38.11], [4.49, 5.93, 34.9], [-0.41, 7.18, 31.77]], "largest_force_eV_per_A": 0.079}, "notes_on_the_results": {"warnings": ["The Fermi level has reached r²SCAN's own conduction band, whose carriers hold it back, so the barriers are less sure. The edges are read just behind the relaxed atoms.", "A negative barrier's size isn't reliable, since the edges were corrected after the charge had settled, and the k-mesh misses the band's extremum. It means that there is little or no barrier, and that the other is about the gap.", "The joined cell has rearranged, moving an atom of Cd in Cd by 1.6 Å, and another search could end elsewhere."]}, "run_times": ["structure search with the learned potential PET-MAD and D3 (202 atoms): 892 s on 16 vCPUs (AMD EPYC).", "r²SCAN+rVV10 potentials and edges of a bulk crystal in our DFT code (38 atoms): 14 s on 16 vCPUs (AMD EPYC).", "HSE06 band edges of a bulk crystal in our DFT code (38 atoms): 17 s on 60 vCPUs (AMD EPYC).", "r²SCAN+rVV10 relaxation of a slab in our DFT code, 7 runs (50 to 202 atoms): 41 to 2,228 s each on 16 vCPUs (AMD EPYC, Intel Xeon).", "r²SCAN+rVV10 single point of a slab in our DFT code, 6 runs (152 to 202 atoms): 103 to 452 s each on 60 vCPUs (AMD EPYC, Intel Xeon).", "r²SCAN+rVV10 single point of a slab in our DFT code (50 atoms): 85 s on 16 vCPUs (AMD EPYC)."]}